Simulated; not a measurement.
{"material": "Fm-3m CeO₂(110) on Fm-3m KH(110)", "family": "junctions of semiconductors and insulators", "design": {"substrate": "KH", "film": "CeO2", "fit": 1}, "method": "One abrupt interface between two stoichiometric slabs in vacuum, at 0 K, with the film strained to the substrate. Indices are on the axes of each space group's standard setting. Each crystal was relaxed beforehand in r²SCAN+rVV10 in VASP. The learned potential PET-MAD ranked its faces and endings, and with D3 chose the arrangement, and but for magnetic metals and some other magnets set the film's thinning and inner displacements and each slab's far face, which DFT holds as they are. r²SCAN+rVV10 in our DFT code (PAW, 480 eV, dipole correction) relaxed up to 6 Å on each side of the interface, and the same atoms of each slab alone, for up to three pairs of endings. The values are those of the pair with the highest work of separation less the cost of its two cuts, which is the potential's less what the bare slabs gain in DFT. Band edges are those of the unstrained bulk crystals in HSE06, plus any spin–orbit shift from r²SCAN in VASP, lined up by the atoms' potentials in each slab's middle, and followed to the interface along any field there.", "check_against_measurements": {"summary": "The valence offsets were compared with published measurements on 103 pairs, whatever face was measured, and the conduction offsets on 40, many of them derived from measured gaps. They were 0.91 and 0.93 eV off (root mean square). Half of the valence offsets were within 0.38 eV, but 19 missed by over 1 eV, and the worst by 3.9 eV. Sorted afterwards, those with a face that is said to be made neutral by a partly filled plane, or with a warning of a field, did no better than predicting no change, and those with a gap of over 6 eV were about 1.2 eV off. The work and the dipole are unchecked. About a fifth of the library was added after this comparison: most of its magnets, ordered alloys and semimetals, every crystal of over 24 atoms, and those with Pr, Nd or a noble gas.", "properties": {"valence offset": {"bar": "missed, with a mean error in a change of 0.92 eV, against a bar of 0.35 and 1.76 for predicting no change", "least_change_taken_as_resolved": "0.95 eV"}, "conduction offset": {"bar": "missed, with a mean error in a change of 0.70 eV, against a bar of 0.35 and 1.42 for predicting no change", "least_change_taken_as_resolved": "0.95 eV"}}}, "known_limit": "Our DFT code often warns that a k-mesh, which is shifted off Γ, lacks the crystal's symmetry. For 107 bulk crystals with that warning, the HSE06 gaps were within 0.1 eV of VASP's. Its effect on the slabs is untested.", "warnings": ["Nothing tests how far the two crystals would react in time, or whether this interface could be grown. Other faces, endings or oxygen contents can give very different values."], "substrate": {"formula": "KH", "space_group": "Fm-3m", "lattice_lengths_A": [5.623, 5.623, 5.623], "face": "(110)", "cells_in_the_ending": 1, "outer_planes_before_relaxing": "KH, KH at 2.0 Å", "on_the_relaxed_bare_face": "each element's outermost atom lies at a depth of 0.0 Å for K and 0.1 Å for H", "hse06_gap_eV": 4.51, "r2scan_rvv10_gap_without_spin_orbit_coupling_eV": 3.82, "spin_orbit_coupling_included": false, "bare_ionisation_energy_eV": 4.4, "bare_electron_affinity_eV": -0.11}, "film": {"formula": "CeO2", "space_group": "Fm-3m", "lattice_lengths_A": [5.422, 5.422, 5.422], "face": "(110)", "cells_in_the_ending": 1, "outer_planes_before_relaxing": "CeO₂, CeO₂ at 1.9 Å", "on_the_relaxed_bare_face": "each element's outermost atom lies at a depth of 0.0 Å for O and 0.1 Å for Ce", "note": "The lattice lengths are the unstrained crystal's, and the bare levels the strained film's.", "hse06_gap_eV": 3.48, "r2scan_rvv10_gap_without_spin_orbit_coupling_eV": 2.23, "spin_orbit_coupling_included": true, "bare_ionisation_energy_eV": 6.18, "bare_electron_affinity_eV": 2.7}, "fit": "1 cell of CeO₂(110) on 1 of KH(110), with [1-10] along [1-10], in 22.4 Å² and 50 atoms; the film is strained by +3.7% and +3.7% in the plane and −3.1% along its normal", "values": {"valence_offset_eV": -1.36, "conduction_offset_eV": -2.39, "work_of_separation_J_per_m2": 1.15, "shortest_distance_across_A": 2.31, "interface_dipole_eV": 0.42, "alignment": "staggered (type II), with the lower conduction edge in CeO₂ and the higher valence edge in KH"}, "standard_errors": {}, "definitions": {"valence_offset_eV": "The film's valence edge less the substrate's.", "conduction_offset_eV": "The film's conduction edge less the substrate's.", "work_of_separation_J_per_m2": "The energy to part the interface into two relaxed slabs, with the film still strained.", "shortest_distance_across_A": "The shortest distance between an atom of the substrate and one of the film.", "interface_dipole_eV": "How far joining raises the film's levels against the substrate's, from where a common vacuum level puts them."}, "search": ["the learned potential PET-MAD, with D3's dispersion, relaxed 32 placings, and has a work of separation of 1.36 J/m² for this one", "KH ends, before relaxing and in one cell of its face, in KH, KH at 2.0 Å", "CeO₂ ends, before relaxing and in one cell of its face, in CeO₂, CeO₂ at 1.9 Å"], "other_endings": [], "bonding": "shortest distance across 2.31 Å (Ce–H, the film's atom first); contacts within 1.17 times their covalent radii and 0.7 Å of both atoms' shortest: Ce–H 4.5 per nm² at 2.31 Å, O–K 8.9 per nm² at 2.86 Å", "structure": {"cell_A": [[3.976, 0.0, 0.0], [0.0, 5.623, 0.0], [0.0, 0.0, 50.4]], "symbols": "K H K H K H K H K H K H K H K H K H K H Ce O O Ce O O Ce O O Ce O O Ce O O Ce O O Ce O O Ce O O Ce O O Ce O O", "substrate_atoms": 20, "positions_from_the_learned_potential_A": [[1.99, 2.81, 7.09], [1.99, 0.0, 7.22], [0.01, 0.01, 9.05], [3.97, 2.81, 8.96], [1.97, 2.81, 11.03], [1.99, 5.62, 11.09], [3.98, 0.0, 13.02], [0.0, 2.81, 13.02], [1.99, 2.81, 15.01], [1.99, 0.0, 15.01], [0.0, 0.0, 16.99], [3.98, 2.81, 16.99], [1.99, 2.81, 18.98], [1.99, 0.0, 18.98], [3.97, 0.0, 20.98], [0.01, 2.81, 20.89], [2.05, 2.82, 22.98], [1.95, 0.0, 22.86], [3.76, 0.01, 24.92], [0.09, 2.81, 24.58], [2.21, 0.02, 43.18], [0.21, 4.33, 43.31], [0.2, 1.3, 43.31], [0.21, 2.84, 41.67], [2.2, 1.43, 41.53], [2.2, 4.25, 41.52], [2.2, 0.03, 39.61], [0.21, 4.25, 39.67], [0.21, 1.42, 39.67], [0.21, 2.84, 37.83], [2.2, 1.44, 37.83], [2.2, 4.25, 37.83], [2.2, 0.03, 35.97], [0.21, 4.25, 35.97], [0.21, 1.44, 35.97], [0.21, 2.84, 34.11], [2.2, 1.44, 34.11], [2.2, 4.25, 34.11], [2.2, 0.03, 32.26], [0.21, 4.25, 32.26], [0.21, 1.44, 32.26], [0.2, 2.84, 30.45], [2.2, 1.43, 30.4], [2.2, 4.23, 30.4], [2.19, 0.03, 28.48], [0.22, 4.26, 28.54], [0.22, 1.42, 28.55], [0.4, 2.83, 26.86], [2.16, 1.46, 26.68], [2.16, 4.18, 26.67]], "relaxed_positions_A": [[1.99, 2.81, 7.09], [1.99, 0.0, 7.22], [0.01, 0.01, 9.05], [3.97, 2.81, 8.96], [1.97, 2.81, 11.03], [1.99, 5.62, 11.09], [3.98, 0.0, 13.02], [0.0, 2.81, 13.02], [1.99, 2.81, 15.01], [1.99, 0.0, 15.01], [0.0, 0.0, 16.99], [3.98, 2.81, 16.99], [1.99, 2.81, 18.98], [1.99, 0.0, 18.98], [3.96, 0.0, 20.99], [0.01, 2.82, 20.98], [2.03, 2.82, 23.0], [1.92, 0.01, 22.99], [3.78, 0.02, 24.98], [0.08, 2.83, 24.72], [2.23, 0.01, 43.34], [0.24, 4.32, 43.47], [0.23, 1.29, 43.47], [0.23, 2.83, 41.83], [2.22, 1.42, 41.69], [2.23, 4.24, 41.69], [2.22, 0.02, 39.78], [0.23, 4.24, 39.83], [0.23, 1.41, 39.83], [0.23, 2.84, 37.99], [2.22, 1.43, 37.99], [2.22, 4.24, 37.99], [2.22, 0.02, 36.13], [0.23, 4.24, 36.13], [0.23, 1.43, 36.13], [0.23, 2.84, 34.28], [2.22, 1.43, 34.28], [2.22, 4.24, 34.28], [2.22, 0.02, 32.42], [0.23, 4.24, 32.42], [0.23, 1.43, 32.42], [0.23, 2.83, 30.61], [2.22, 1.43, 30.57], [2.22, 4.23, 30.57], [2.21, 0.02, 28.62], [0.24, 4.25, 28.71], [0.24, 1.42, 28.71], [0.31, 2.83, 27.02], [2.2, 1.48, 26.86], [2.2, 4.18, 26.86]], "largest_force_eV_per_A": 0.063}, "run_times": ["structure search with the learned potential PET-MAD and D3 (50 atoms): 118 s on 16 vCPUs (AMD EPYC).", "r²SCAN+rVV10 potentials and edges of a bulk crystal in our DFT code (2 atoms): 6 s on 16 vCPUs (Intel Xeon).", "HSE06 band edges of a bulk crystal in our DFT code (2 atoms): 4 s on 16 vCPUs (AMD EPYC).", "r²SCAN+rVV10 potentials and edges of a bulk crystal in our DFT code (3 atoms): 14 s on 16 vCPUs (AMD EPYC).", "HSE06 band edges of a bulk crystal in our DFT code (3 atoms): 74 s on 16 vCPUs (AMD EPYC).", "r²SCAN+rVV10 relaxation of a slab in our DFT code, 2 runs (30 to 50 atoms): 231 to 2,365 s each on 16 vCPUs (AMD EPYC).", "r²SCAN+rVV10 single point of a slab in our DFT code, 2 runs (30 to 50 atoms): 120 to 280 s each on 16 vCPUs (AMD EPYC, Intel Xeon).", "r²SCAN+rVV10 relaxation of a slab in our DFT code (20 atoms): 22 s on 16 vCPUs (AMD EPYC).", "r²SCAN+rVV10 single point of a slab in our DFT code (20 atoms): 9 s on 16 vCPUs (AMD EPYC)."]}